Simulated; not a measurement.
{"property": "local vibrational modes of a defect", "host": "α-Al₂O₃", "formula": "Al2O3", "defect": "La on a site of Al paired with an interstitial O", "symbol": "La_Al–O_i", "charge": "0", "space_group_of_the_host": "R-3c", "series": ["Local modes of an interstitial O paired with another defect, in α-Al₂O₃", "Local modes of La_Al–O_i in α-Al₂O₃, by charge", "Local modes of La_Al–O_i(0) across hosts"], "method": "Every value is calculated by DFT, and not measured, in the plane-wave PAW program VASP 6.6.1, and is in the meta-GGA r²SCAN unless it's under another method's name. The cell has 80 sites, on the lattice of r²SCAN in our DFT code, with one mean-value k-point, a cutoff of 500 eV and the PAW files Al, La_GW and O_GW_new. Each run began with a rough one in PBEsol. The form and spin that it starts from were the lowest at this charge in HSE06, in a search of many sites, shapes and spins in our DFT code, on an earlier build, in which this charge is stable for some Fermi levels. That leaves out states whose carrier spreads into the host's bands. Such a search misses a lower form in about 4% of cases. r²SCAN relaxed that start, and moved the light atom (O#1) by ±0.02 Å along three axes. The other force constants began as the perfect supercell's in r²SCAN, with guessed springs for new bonds. Those that a local mode needs were then calculated, by further moves along it, until at least 95% of it lay along calculated moves. That analysis is by our own code. To compare methods, the screened hybrid HSE06 and the GGAs PBEsol and RPBE were each set to relax the defect in that cell, and to move it there along the highest of those modes, up to three (only the highest of a degenerate set), allowing for a small change in their shape. All keep that one lattice. Each method's own would change its values. There is no dispersion term, spin–orbit coupling, temperature or zero-point expansion of the lattice.", "lab_check": "For modes of heavier atoms, r²SCAN passed a check against 45 measured lines in semiconductors, with none in an oxide. It found no mode for one. Its harmonic values of the rest were 2.0% off on average and 9% at worst, and its changes between defects in one host were 8% off, with the right sign in 269 of the 270 that were over 3%. HSE06 was about 2% off, and PBEsol and RPBE 3 to 4% too low. Over both H and heavier atoms, 45 isotope shifts were 4.6% off. Most of the measured lines were read in abstracts, reviews and tables, and no mode in a gap of the host's bands was among them.", "known_error": "In 95 defects in oxides, nitrides and other crystals with wide gaps, a cell of about twice this size changed local modes by 0.5% on average and 2.6% at most, but for one that relaxed otherwise. A 2×2×2 k-mesh changed those of about 120 defects by 0.2% on average and 3% at most. Harder PAW files at 950 eV changed 115 defects' modes by 0.5% on average and 7% at most. Moving every atom changed three defects' by at most 0.2%. A mode near a band's edge can count as local in one cell and not in another, and one can be missed if it's weakly localised, above all in a gap, or if it lies mostly on a displaced neighbour. Under 1,000 cm⁻¹ HSE06's values, which come from its forces, are now and then rough. ", "definitions": "A local mode here lies outside the perfect crystal's phonon bands (over 1% above their top, or in a gap and 2.5% clear of them), and has at least 30% of its kinetic energy on the light atoms and their neighbours. The defect's other atoms may have modes of their own, which are given apart, and only where they were calculated and lie over 2% above the bands. The point group is that of the atoms within about 3 Å of the defect, to 0.05 Å. Modes that it makes degenerate are given as one, at their mean, since the cell's shape and its k-points can split them, and can lower the point group too. Wavenumbers are harmonic unless they're called anharmonic, and are for each element's commonest isotope. Whether a mode shows in infrared absorption or Raman scattering isn't calculated. A light atom's force constants and own wavenumbers are with every other atom held, along its three principal axes, and aren't lines of a spectrum. Its quartiles are those of the wavenumbers among which its kinetic energy along that axis is shared once all atoms move. Inside the host's bands these are rough, since they rest mostly on the perfect crystal's force constants, and are no sharp lines. A small v is a vacancy.", "structure_in_r²SCAN": {"shape": "One La lies 0.51 Å from a 6-fold site of Al, with 10 O at 2.14 to 2.94 Å. One O lies 0.87 Å from a 4-fold site of O, with 1 O at 1.43 Å, 1 Al at 1.73 Å and 1 La at 2.36 Å. Those two atoms are 2.36 Å apart. Of the host's other atoms, these have drawn apart: Al–O from 1.86 to 2.49 Å.", "point_group": "C1", "atoms_Å": {"O#1": "0.000 0.000 0.000", "O#2": "-1.252 0.434 -0.539", "Al#3": "1.115 0.274 -1.292", "La#4": "-1.514 -1.069 1.466", "O#5": "2.408 0.256 -2.561", "O#6": "-2.289 3.063 1.785"}, "largest_force_left_eV/Å": 0.009}, "electrons_in_r²SCAN": {"net_spin_μB": 0, "least_gap_within_one_spin_at_the_k_point_eV": 6.08, "energies_of_other_net_spins_above_it_unrelaxed_eV": {"2 μB": 5.02}}, "top_of_the_host's_phonon_bands_in_r²SCAN": "877 cm⁻¹, from the force constants of a perfect cell of 190 sites. Those lack the long-range field of the longest longitudinal optical waves, which may lie higher, or in a gap. Without that field a gap among the optical bands can also close, and a mode in it then isn't listed.", "local_modes": [{"r²SCAN_wavenumber_cm⁻¹": 1077, "degeneracy": 1, "lies": "23% above the host's phonon bands", "motion": "It mainly stretches O#2–O#1.", "shares_of_its_kinetic_energy": {"O#1": 0.52, "O#2": 0.45, "Al#3": 0.02}, "moves_for_a_longest_of_1": {"O#1": "0.97 -0.20 0.12", "O#2": "-0.83 0.26 -0.31", "Al#3": "-0.06 -0.04 0.13"}, "changes_of_bonds_with_those_moves": {"O#1–O#2": 1.88, "O#1–Al#3": -0.65, "O#1–La#4": 0.46}, "direction_of_O#1's_move": "83° from the c axis", "isotopes_in_r²SCAN": [{"change": "¹⁸O in place of ¹⁶O at O#1", "wavenumber_cm⁻¹": 1046, "shift_cm⁻¹": -31.3}, {"change": "¹⁸O in place of ¹⁶O at O#2", "wavenumber_cm⁻¹": 1051, "shift_cm⁻¹": -26.4}], "by_method_cm⁻¹": {"r²SCAN": 1077, "HSE06": 1154, "PBEsol": 1047, "RPBE": 1037}, "methods'_range_as_%_of_their_mean": 10.9}, {"r²SCAN_wavenumber_cm⁻¹": 907, "degeneracy": 1, "lies": "3% above the host's phonon bands, but so near them that the longest longitudinal optical waves, which the cell lacks, may reach it", "motion": "It mainly stretches Al#3–O#1.", "shares_of_its_kinetic_energy": {"Al#3": 0.2, "O#1": 0.16, "O#6": 0.07, "O#5": 0.07, "O#2": 0.02}, "moves_for_a_longest_of_1": {"O#1": "-0.31 -0.33 0.89", "O#2": "-0.38 0.09 -0.08", "Al#3": "0.55 0.09 -0.68", "O#5": "-0.36 -0.23 0.51", "O#6": "-0.15 -0.53 -0.37"}, "changes_of_bonds_with_those_moves": {"O#1–O#2": 0.55, "O#1–Al#3": 1.8, "O#1–La#4": -0.91}, "isotopes_in_r²SCAN": [{"change": "¹⁸O in place of ¹⁶O at O#1", "wavenumber_cm⁻¹": 901, "shift_cm⁻¹": -6.3}], "by_method_cm⁻¹": {"r²SCAN": 907, "HSE06": 906, "PBEsol": 885, "RPBE": 893}, "methods'_range_as_%_of_their_mean": 2.5}], "light_atoms_in_r²SCAN": [{"atom": "O#1", "neighbours_Å": {"O#2": 1.43, "Al#3": 1.729, "La#4": 2.363}, "principal_axes": [{"axis": "-0.99 0.11 0.10", "force_constant_eV/Å²": 41.4, "own_wavenumber_cm⁻¹": 839, "quartiles_cm⁻¹": [390, 910, 1080]}, {"axis": "0.05 -0.40 0.92", "force_constant_eV/Å²": 24.9, "own_wavenumber_cm⁻¹": 651, "quartiles_cm⁻¹": [340, 600, 830]}, {"axis": "0.14 0.91 0.39", "force_constant_eV/Å²": 8.68, "own_wavenumber_cm⁻¹": 384, "quartiles_cm⁻¹": [290, 330, 400]}]}], "bonds_by_method_Å": {"O#1–O#2": {"r²SCAN": 1.43, "HSE06": 1.405, "PBEsol": 1.43, "RPBE": 1.442}}, "host_crystal": {"primitive_cell_Å": ["-4.7596 0.0000 0.0000", "2.3798 -4.1219 0.0000", "-2.3798 1.3740 4.3321"], "supercell_matrices": {"80 sites": [[-2, -2, 0], [-2, 0, 0], [0, 0, -2]]}}, "run_times": ["r²SCAN relaxation, force constants and local modes, in VASP, in the small cell (81 atoms): 1,554 s on 16 vCPUs (Intel Xeon).", "HSE06 relaxation and displacements, in VASP, in the small cell (81 atoms): 2,395 s on 16 vCPUs (Intel Xeon).", "PBEsol relaxation and displacements, in VASP, in the small cell (81 atoms): 445 s on 16 vCPUs (Intel Xeon).", "RPBE relaxation and displacements, in VASP, in the small cell (81 atoms): 463 s on 16 vCPUs (Intel Xeon).", "r²SCAN single point at another spin, in VASP, in the small cell (81 atoms): 109 s on 16 vCPUs (Intel Xeon)."]}